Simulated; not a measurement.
{"reaction": "Ru(EtCp)(dmpd) + AlCl3 → Ru(dmpd)Cl + Al(EtCp)Cl2", "what": "Exchange of ligands in the gas: EtCp on Ru changes places with Cl on the Al of AlCl3.", "abbreviations": {"dmpd": "2,4-dimethylpentadienyl, C7H11", "EtCp": "ethylcyclopentadienyl, C7H9"}, "about": "One reaction of two uncharged molecules in the gas. The first is a precursor for atomic layer or chemical vapour deposition, a fragment of one or the product of its earlier exchanges, and the other a co-reactant, etchant, by-product or radical that it may meet. Such reactions run where doses overlap, and are only analogues of those on a surface. The reaction was listed by rule, so the same pair may react faster in another way, and its molecules may never have been made. Each is taken as a monomer, though some, such as BH3 and many of Al's, dimerise. Formulas show which atoms are joined, and no multiple bonds.", "method": {"program": "PySCF 2.15.1, in Gaussian basis sets with density fitting. Elements beyond Kr have scalar-relativistic core potentials, and lighter ones no relativity.", "search": "The learned potential OrbMol-v2 searched each molecule's shapes, conformers and spins. It sought the path from random guesses with the bonds half made, and by drawing the free molecules together, and followed each saddle down on both sides. Isomers of one complex are taken to interconvert freely.", "structures": "The lowest few forms of each molecule and the lowest path's saddles were relaxed in ωB97X-D3(BJ), in def2-TZVP with def2-SVP on C and H. So were that path's intermediates, and the reactants' complex and the deepest one where the potential binds them by over 34 kJ/mol, in one whole spin. That functional also gave the harmonic vibrations (by finite differences), the dipoles, the Mayer bond orders and the Hirshfeld charges, whose free atoms are spherical, spin-restricted Hartree–Fock ones.", "energies": "Single points on those structures in def2-TZVPD, with no counterpoise correction. ωB97M-V is the main method, and each molecule has the spin that is lowest in it. Open shells are unrestricted, and so is a singlet saddle, pair's complex or molecule with a partly filled d shell, where ωB97X-D3(BJ) finds that lower. Those states were tested for stability only in that functional, from which the others start. The d⁰ molecules of Cr, Ru and Os were tested too, unless a doubt says otherwise, but are taken as open shells only where all four functionals prefer that by 8 kJ/mol or more, since exact exchange favours it. Other singlet molecules are restricted and untested. r²SCAN has no exact exchange, and usually puts barriers too low. Spin–orbit coupling is left out, but for the levels of free O, OH and halogen atoms, which are from separate first-order PBE0 runs in our DFT code.", "thermal_terms": "Ideal gases at 1 bar, of rigid rotors with unscaled harmonic vibrations, each in one conformer. The entropy of modes under about 100 cm⁻¹ is damped by Grimme's formula. All the methods share these terms.", "rates": "Transition-state theory from the free reactants over each saddle, with Eckart's tunnelling. That is in series with their meeting, as hard spheres 5 Å across, and with the products' parting, by detailed balance with such a meeting (or for a single product, with its falling apart at kT/h). They're forward rates, in the limit of high pressure, with any complex in a steady state. An error of 10 kJ/mol changes one eightfold at 300 °C. The shared entropies' error can be tenfold too, and isn't in the spread."}, "known_errors": ["Against measurements on small molecules, ωB97M-V missed three of our five marks. Its reaction enthalpies are off by 7 kJ/mol on average (8%) in 27 cases with no transition metal, which passed, and by 20 (24%) in 14 with one, which missed. Its 16 rates of abstraction are off threefold on average, which passed. Its 12 other rates are off twentyfold, and their changes between like cases by 106%, which missed. The worst are its only two of transition metals: Ti(NMe2)4 with NH3 is ten million times too slow, for no known reason, and Fe(CO)4 with H2, which changes spin, 20,000 times too fast. Its 20 activation energies are off by 7 kJ/mol (42%), which missed. In that order CCSD(T), which lacks that Ti case, is off by 6%, 16%, elevenfold, eightfold and 21%. Four more cases have no calculated rate. Nearly all the rates are of silanes and germanes, and none is of Mo, W, Ru, Rh or Ir, nor of an exchange between centres, a silylation, an addition to an oxo or a transfer of O.", "In 47 random cases with a rate, most of them small, a separate search from other random starts gave one over ten times higher in 1 (2%), by 300,000 times, and over ten times lower in 2.", "DFT refines only the potential's lowest saddle for a stage, unless that fails. "], "molecules": {"Ru(EtCp)(dmpd)": {"spin": "singlet", "reacting_bonds": ["Ru–C 2.18 Å, order 0.47; summed over that group's 5 donor atoms, 2.23"], "charges_e": ["Ru +0.34"], "dipole_D": 1.03, "symmetry_number": 1}, "AlCl3": {"spin": "singlet", "reacting_bonds": ["Al–Cl 2.07 Å, order 1.27"], "charges_e": ["Al +0.54"], "dipole_D": 0.0, "symmetry_number": 6}, "Ru(dmpd)Cl": {"spin": "singlet", "reacting_bonds": ["Ru–Cl 2.25 Å, order 0.87"], "charges_e": ["Ru +0.37"], "dipole_D": 5.03, "symmetry_number": 1}, "Al(EtCp)Cl2": {"spin": "singlet", "reacting_bonds": ["Al–C 2.18 Å, order 0.49; summed over that group's 5 donor atoms, 2.16"], "charges_e": ["Al +0.45"], "dipole_D": 4.37, "symmetry_number": 1}}, "reaction_enthalpy_at_298_K_kJ_mol": {"ωB97M-V": 201.9, "PW6B95-D3(BJ)": 183.0, "PBE0-D3(BJ)": 184.8, "r²SCAN-D4": 181.2, "range": "20.7 kJ/mol, 11% of their mean size", "signs": "agree"}, "of_which_zero_point_kJ_mol": -1.6, "reaction_entropy_at_298_K_J_mol_K": 35.8, "ωB97M-V_reaction_free_energy_at_1_bar_kJ_mol": {"100 °C": 188.8, "200 °C": 185.8, "300 °C": 182.8, "400 °C": 179.9}, "paths": [{"whole_spin": "singlet", "tries": 92, "path": "The lowest found. A lower one may exist.", "stages": [{"saddle_between": "the reactants' complex and an intermediate with both the old and the new bonds, by descents on the potential, whose saddle is like this one", "imaginary_mode_cm-1": "78i", "enthalpy_over_the_free_reactants_at_298_K_kJ_mol": {"ωB97M-V": 37.9, "PW6B95-D3(BJ)": 28.6, "PBE0-D3(BJ)": 23.4, "r²SCAN-D4": 15.0, "range": "22.9 kJ/mol, 87% of their mean size", "signs": "agree"}, "of_which_zero_point_kJ_mol": 0.8, "entropy_at_298_K_J_mol_K": -187.9, "parting": ["Ru–C 2.15 Å, order 0.51; summed over that group's 5 donor atoms, 1.48", "Al–Cl 2.16 Å, order 0.88"], "forming": ["Ru–Cl 2.82 Å, order 0.26", "Al–C 2.02 Å, order 0.71; summed over that group's 5 donor atoms, 0.78"], "charge_on_the_first_reactants_atoms_e": 0.36, "structure_Å": "Ru 0.00 0.00 0.00; C -1.35 1.39 0.76; H -2.15 1.73 0.08; H -0.90 2.21 1.31; C -1.65 0.13 1.41; C -3.01 -0.51 1.28; H -3.68 -0.13 2.07; H -2.96 -1.61 1.37; H -3.47 -0.27 0.31; C -0.61 -0.59 2.04; H -0.86 -1.60 2.36; C 0.79 -0.31 1.93; C 1.24 0.94 1.39; H 2.31 0.97 1.14; H 0.85 1.89 1.75; C 1.77 -1.41 2.28; H 2.06 -1.32 3.34; H 2.68 -1.33 1.67; H 1.34 -2.41 2.11; C -2.97 1.09 -2.67; H -2.97 0.37 -3.51; H -3.78 1.81 -2.86; H -3.21 0.53 -1.76; C -1.62 1.80 -2.54; H -1.67 2.59 -1.77; H -1.40 2.33 -3.49; C -0.46 0.89 -2.25; C 0.76 1.28 -1.56; H 0.99 2.29 -1.22; C 1.62 0.17 -1.56; H 2.65 0.17 -1.21; C 1.06 -0.89 -2.44; H 1.68 -1.19 -3.31; C -0.27 -0.39 -2.77; H -1.00 -0.94 -3.36; Al 1.00 -2.77 -1.69; Cl 0.53 -4.07 -3.30; Cl 2.85 -3.18 -0.73; Cl -0.64 -2.73 -0.28"}, {"no_barrier": "On the potential the free products can fall together into an intermediate with both the old and the new bonds with no barrier. ωB97X-D3(BJ) single points at 21 places on that approach, from +8 to -205 kJ/mol over those molecules in their lowest spins, show none over 4 kJ/mol, though one between two of them wouldn't show, and that functional and basis tend to bind more than ωB97M-V does."}], "lowest_complexes_found": [{"what": "the reactants' complex", "enthalpy_over_the_free_reactants_at_298_K_kJ_mol": {"ωB97M-V": -134.1, "PW6B95-D3(BJ)": -141.2, "PBE0-D3(BJ)": -135.2, "r²SCAN-D4": -121.5, "range": "19.7 kJ/mol, 15% of their mean size", "signs": "agree"}, "entropy_at_298_K_J_mol_K": -190.1, "parting": ["Ru–C 2.18 Å, order 0.60; summed over that group's 5 donor atoms, 2.45", "Al–Cl 2.16 Å, order 1.03"], "forming": ["Ru–Cl 3.80 Å, order 0.03", "Al–C 2.85 Å, order 0.05"], "other_bonds_between_the_two": ["Ru–Al 2.60 Å, order 0.35", "C–Al 2.65 Å, order 0.14", "C–Al 2.64 Å, order 0.14"], "charge_on_the_first_reactants_atoms_e": 0.51}, {"what": "an intermediate with both the old and the new bonds", "enthalpy_over_the_free_reactants_at_298_K_kJ_mol": {"ωB97M-V": 0.8, "PW6B95-D3(BJ)": -4.9, "PBE0-D3(BJ)": -3.2, "r²SCAN-D4": -5.6, "range": "6.4 kJ/mol, of values near zero", "signs": "too near zero to tell"}, "entropy_at_298_K_J_mol_K": -188.2, "parting": ["Ru–C 2.39 Å, order 0.42; summed over that group's 5 donor atoms, 0.77", "Al–Cl 2.18 Å, order 0.82"], "forming": ["Ru–Cl 2.51 Å, order 0.43", "Al–C 1.98 Å, order 0.82; summed over that group's 5 donor atoms, 1.00"], "other_bonds_between_the_two": ["Ru–Cl 2.60 Å, order 0.38"], "charge_on_the_first_reactants_atoms_e": 0.17}]}], "rates": {"°C": [100, 200, 300, 400], "log10_rate_constant_cm3_per_molecule_and_s": {"ωB97M-V": [-36.1, -30.1, -26.2, -23.5], "PW6B95-D3(BJ)": [-33.5, -28.0, -24.5, -22.0], "PBE0-D3(BJ)": [-33.7, -28.2, -24.7, -22.2], "r²SCAN-D4": [-33.2, -27.8, -24.3, -21.9], "range": [2.9, 2.3, 1.9, 1.6]}, "ωB97M-V_log10_chance_per_collision": [-26.5, -20.5, -16.7, -14.0], "ωB97M-V_limited_at_300_°C_by": "the products' parting, so this is only a ceiling, and the need to line up can make the real rate far lower", "ωB97M-V_tunnelling_factor_at_the_highest_saddle": [1.0, 1.0, 1.0, 1.0]}, "doubts": ["Some of these results are doubtful; see the notes after them."], "notes_on_the_results": {"doubts": ["DFT didn't confirm the potential's lowest saddle for a stage of the singlet path, so the one given is from its next, which was up to 39 kJ/mol higher.", "At 100 °C and 1 bar a complex's free energy in ωB97M-V is 63 kJ/mol under both the free reactants' and the products'. So once collisions have cooled it the pair can be held there, and the products may come far more slowly than this rate, which counts only free reactants."]}, "run_times": ["search over shapes, conformers and spins, with the learned potential OrbMol-v2 (35 atoms): 311 s on 16 vCPUs (AMD EPYC).", "ωB97X-D3(BJ) relaxations and vibrations, and single points in four functionals, in PySCF (35 atoms): 7,988 s on 16 vCPUs (AMD EPYC).", "search over shapes, conformers and spins, with the learned potential OrbMol-v2, 3 runs (4 to 20 atoms): 13 to 126 s each on 4 vCPUs (AMD EPYC, Intel Xeon).", "ωB97X-D3(BJ) relaxations and vibrations, and single points in four functionals, in PySCF (4 atoms): 68 s on 4 vCPUs (AMD EPYC).", "ωB97X-D3(BJ) relaxations and vibrations, and single points in four functionals, in PySCF, 2 runs (19 to 20 atoms): 1,912 to 3,790 s each on 8 vCPUs (AMD EPYC).", "search for a reaction's path, with the learned potential OrbMol-v2 (39 atoms): 3,188 s on 16 vCPUs (AMD EPYC).", "ωB97X-D3(BJ) saddle search and vibrations, and single points in four functionals, in PySCF (39 atoms): 18,555 s on 32 vCPUs (AMD EPYC).", "ωB97X-D3(BJ) single points along a path, in PySCF (39 atoms): 3,441 s on 32 vCPUs (Intel Xeon).", "ωB97X-D3(BJ) relaxation of a complex, its vibrations, and single points in four functionals, in PySCF, 2 runs (39 atoms): 10,301 to 11,299 s each on 32 vCPUs (Intel Xeon)."]}